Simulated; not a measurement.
{"material": "Au2ScAl", "structure_type": "Heusler", "space_group": "Fm-3m (225)", "method": "Plane-wave PAW DFT, on a perfect, fully ordered crystal. r²SCAN, PBEsol and RPBE each relaxed it at 0 K within its space group, and searched its primitive cell for a lower electronic or magnetic state. Each keeps its own lattice. The main method is r²SCAN, whose lattice and moments any further method takes, with no such search. Spin–orbit coupling is left out unless it's named. The values are thermal means at 295 K over the interpolated bands' Fermi surface, of both spins. ρλ is the resistivity times the mean free path if every state has the same path, and at equal specularity and reflection a lower one usually means that walls and grain boundaries cost less. Its mean is that of the mean conductivity. The ballistic conductance is per area of the named plane. Sheets are counted in the double-zone scheme where the space group sticks bands together. These values have no lab check of their own.", "conventional_cell_by_method": {"r²SCAN": {"a_A": 6.5493}, "PBEsol": {"a_A": 6.5089}, "RPBE": {"a_A": 6.6541}}, "primitive_cell_in_r²SCAN": {"vectors_A": [[0.0, 3.2747, 3.2747], [3.2747, 0.0, 3.2747], [3.2747, 3.2747, 0.0]], "fractional_sites": [["Sc", 0.5, 0.5, 0.5], ["Al", 0.0, 0.0, 0.0], ["Au", 0.75, 0.75, 0.75], ["Au", 0.25, 0.25, 0.25]]}, "doubts": ["Some of these results are doubtful; see the notes after them."], "by_method": {"r²SCAN": {"rho_lambda_1e-16_ohm_m2": 10.4, "ballistic_conductance_1e15_S_m2": {"(001)": 0.689, "(110)": 0.717, "(111)": 0.764, "mean over all planes": 0.724}, "area_of_both_spins_per_A2": 29.5, "mean_speed_1e5_m_s": 8.29, "states_per_eV_and_atom": 0.457}, "PBEsol": {"rho_lambda_1e-16_ohm_m2": 10.2, "ballistic_conductance_1e15_S_m2": {"(001)": 0.702, "(110)": 0.731, "(111)": 0.778, "mean over all planes": 0.738}, "area_of_both_spins_per_A2": 30.1, "mean_speed_1e5_m_s": 7.84, "states_per_eV_and_atom": 0.482}, "RPBE": {"rho_lambda_1e-16_ohm_m2": 10.6, "ballistic_conductance_1e15_S_m2": {"(001)": 0.677, "(110)": 0.702, "(111)": 0.745, "mean over all planes": 0.709}, "area_of_both_spins_per_A2": 28.9, "mean_speed_1e5_m_s": 7.69, "states_per_eV_and_atom": 0.502}, "r²SCAN with spin–orbit coupling": {"rho_lambda_1e-16_ohm_m2": 10.8, "ballistic_conductance_1e15_S_m2": {"(001)": 0.656, "(110)": 0.689, "(111)": 0.732, "mean over all planes": 0.694}, "area_of_both_spins_per_A2": 28.3, "mean_speed_1e5_m_s": 8.07, "states_per_eV_and_atom": 0.451}, "LAK": {"rho_lambda_1e-16_ohm_m2": 10.6, "ballistic_conductance_1e15_S_m2": {"(001)": 0.678, "(110)": 0.701, "(111)": 0.748, "mean over all planes": 0.71}, "area_of_both_spins_per_A2": 28.9, "mean_speed_1e5_m_s": 8.45, "states_per_eV_and_atom": 0.438}, "TASK": {"rho_lambda_1e-16_ohm_m2": 10.1, "ballistic_conductance_1e15_S_m2": {"(001)": 0.698, "(110)": 0.734, "(111)": 0.782, "mean over all planes": 0.74}, "area_of_both_spins_per_A2": 30.2, "mean_speed_1e5_m_s": 8.98, "states_per_eV_and_atom": 0.434}, "HSE06": {"rho_lambda_1e-16_ohm_m2": 10.7, "ballistic_conductance_1e15_S_m2": {"(001)": 0.664, "(110)": 0.69, "(111)": 0.736, "mean over all planes": 0.698}, "area_of_both_spins_per_A2": 28.5, "mean_speed_1e5_m_s": 9.34, "states_per_eV_and_atom": 0.387}}, "mean_rho_lambda": {"range_across_methods_as_percent_of_their_mean": 6.4, "over_copper's_in_the_same_functional": {"r²SCAN": 1.58, "PBEsol": 1.56, "RPBE": 1.53, "r²SCAN with spin–orbit coupling": 1.64, "LAK": 1.6, "TASK": 1.54, "HSE06": 1.63}}, "sheets_in_r²SCAN_at_0_K_with_at_least_1_percent_of_the_area": [{"copies": 1, "form": "closed, around holes", "percent_of_the_area": 61.0, "mean_speed_1e5_m_s": 7.08}, {"copies": 3, "form": "closed, around electrons", "percent_of_the_area": 39.0, "mean_speed_1e5_m_s": 9.99}], "percent_of_the_projected_states_within_0.1_eV_of_the_Fermi_level_in_r²SCAN": {"Sc s": 2, "Sc p": 1, "Sc d": 45, "Al s": 2, "Al p": 26, "Au s": 5, "Au p": 6, "Au d": 13}, "notes_on_the_results": {"doubts": ["In r²SCAN, PBEsol, RPBE and r²SCAN with spin–orbit coupling the program warned that its phonons hadn't converged with their meshes.", "Its lattice has imaginary harmonic phonons at 295 K in r²SCAN with spin–orbit coupling, of up to 1.2i meV. Whether the real crystal keeps this structure wasn't calculated."]}, "run_times": ["r²SCAN relaxation of the crystal, with a search for lower electronic states, in the DFT code (4 atoms): 38 s on 32 vCPUs (AMD EPYC).", "PBEsol relaxation of the crystal, with a search for lower electronic states, in the DFT code (4 atoms): 39 s on 32 vCPUs (AMD EPYC).", "RPBE relaxation of the crystal, with a search for lower electronic states, in the DFT code (4 atoms): 29 s on 32 vCPUs (AMD EPYC).", "r²SCAN Fermi surface, in the DFT code (4 atoms): 14 s on 16 vCPUs (AMD EPYC).", "PBEsol Fermi surface, in the DFT code (4 atoms): 10 s on 16 vCPUs (AMD EPYC).", "RPBE Fermi surface, in the DFT code (4 atoms): 11 s on 16 vCPUs (AMD EPYC).", "r²SCAN with spin–orbit coupling Fermi surface, in the DFT code (4 atoms): 18 s on 16 vCPUs (AMD EPYC).", "LAK Fermi surface, in the DFT code (4 atoms): 14 s on 16 vCPUs (AMD EPYC).", "TASK Fermi surface, in the DFT code (4 atoms): 10 s on 16 vCPUs (AMD EPYC).", "HSE06 Fermi surface, in the DFT code (4 atoms): 20 s on 16 vCPUs (AMD EPYC)."]}